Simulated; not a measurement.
{"formula": "Y2MoO4(SeO3)2", "space_group": "P-1", "property": "elastic stiffness", "method": {"name": "r²SCAN, from the stresses under strains of about 1% with the atoms relaxed, at 0 K", "program": "dft", "known_error": "In our tests of r²SCAN on semiconductors and insulators without moments, the bulk modulus was typically 6% from the measured one (167 crystals), and the shear modulus 4%, mostly too high (57)."}, "notes": ["The constants are the independent ones, in Voigt's notation, with x along a and y in the plane of a and b.", "The first three moduli are a polycrystal's, as Hill's means of Reuss's and Voigt's bounds, and they give the sound speeds and the Debye temperature. The hydrostatic bulk modulus is a single crystal's, in the limit of zero pressure. The minimum conductivity is Cahill's estimate of what vibrations alone would carry in the same solid fully disordered, at high temperature, and isn't the crystal's.", "An elastically stable crystal can still have unstable vibrations.", "The remaining notes are on the crystal's structure and ground state.", "In a wide-gap oxide of Ti, V, Nb, Ta, Mo or W, the gap in r²SCAN is typically 0 to 15% below the measured edge of absorption, by our tests."], "values": {"bulk_modulus_GPa": 81.8, "shear_modulus_GPa": 43.8, "young_modulus_GPa": 111, "poisson_ratio": 0.27, "elastically_stable": true, "elastic_constants_GPa": {"C11": 158, "C12": 50.5, "C13": 61.3, "C22": 128, "C23": 61.5, "C33": 115, "C44": 47.7, "C55": 52.6, "C66": 54.6, "C14": -1.9, "C15": -4.7, "C16": 12.9, "C24": -5.5, "C25": 3.0, "C26": 4.9, "C34": 1.6, "C35": -16.9, "C36": 2.6, "C45": 3.4, "C46": 1.9, "C56": 2.7}, "density_g_per_cm3": 4.86, "hydrostatic_bulk_modulus_GPa": 80.5, "bulk_modulus_bounds_GPa": [80.5, 83.1], "shear_modulus_bounds_GPa": [41.4, 46.2], "universal_anisotropy_index": 0.61, "bulk_over_shear_modulus": 1.87, "young_moduli_along_x_y_z_GPa": [120, 89.0, 69.2], "linear_compressibilities_along_x_y_z_per_TPa": [3.22, 4.14, 5.06], "longitudinal_sound_speed_km_per_s": 5.37, "transverse_sound_speed_km_per_s": 3.0, "mean_sound_speed_km_per_s": 3.34, "debye_temperature_K": 418, "minimum_lattice_thermal_conductivity_W_per_m_K": 1.1}, "structure": {"cell": {"a": 5.29, "b": 6.729, "c": 12.158, "alpha": 86.07, "beta": 83.93, "gamma": 69.92}, "sites": [["Y", "2i", 0.0881, 0.3871, 0.3525], ["Y", "2i", 0.167, 0.1962, 0.0474], ["Mo", "2i", 0.3647, 0.7759, 0.4369], ["Se", "2i", 0.2578, 0.9229, 0.7743], ["Se", "2i", 0.4, 0.6044, 0.1319], ["O", "2i", 0.1145, 0.727, 0.7803], ["O", "2i", 0.1298, 0.9965, 0.9053], ["O", "2i", 0.1442, 0.622, 0.4717], ["O", "2i", 0.1699, 0.0298, 0.391], ["O", "2i", 0.177, 0.5601, 0.0463], ["O", "2i", 0.1881, 0.6681, 0.2482], ["O", "2i", 0.3442, 0.3442, 0.6519], ["O", "2i", 0.4124, 0.2198, 0.2014], ["O", "2i", 0.4441, 0.8381, 0.0793], ["O", "2i", 0.4834, 0.7855, 0.5657]], "relaxed_in": "r²SCAN", "starting_structure": "a guess, made by putting other elements into another crystal's structure, and relaxing or resizing it with learned potentials"}, "ground_state": {"method": "r²SCAN", "program": "dft", "energy_above_hull_meV_per_atom": 0, "magnetic_order": "none"}, "run_times": {"this_property": ["r²SCAN relaxation in a fixed cell for the elastic constants, 13 runs (30 atoms, 60 k-points): from 28 s to 75 s (both of those: 7 steps) on 16 vCPUs, summing to 11 min."]}}